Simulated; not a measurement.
{"formula": "Pd3Se4", "space_group": "R-3m", "property": "orbital make-up of the electronic states", "method": {"name": "r²SCAN+rVV10, with Löwdin's projections of the states", "program": "our DFT code", "known_error": "In our tests on 61 crystals, our DFT code and VASP agreed within 0.05 eV on a centre and 1 point on a share nine times in ten, but another choice of orbitals often changes a share by 10 to 60% of itself, and typically moves a centre by 0.1 eV, or by 0.3 for an early metal's d and 0.7 for a metal's p."}, "notes": ["Our DFT code projects the states on free atoms' orbitals, made orthogonal by Löwdin's method, and our own script averages over energy, so counts and shares are approximate.", "A shell's centre is the mean energy of the middle 80% of its filled states, over all its element's atoms, and its marks are the means around their 10% and 90% points. Its count includes its share of the bonds, so a formally empty shell has one too.", "Energies are from the Fermi level, and states are counted down to −12 eV, or −17 for Se 4p. A shell may have gaps between its marks, so its centre is a mean and needn't be a level. Weight in a distant band can pull a mark far out, and the centre too.", "Densities of states are of both spins, and are converged to about 5%, except beside narrow peaks and in dips. Those at the Fermi level are averaged over about 0.1 eV, so beside a steep edge they take in its tail.", "The rest of the states lies in shells that aren't named, such as most elements' outer s, or in no orbital, as between the atoms. Most metals' empty p shells aren't projected on, so their neighbours' counts and shares take in part of that weight.", "These states are calculated without spin–orbit coupling, which would split Se 4p."], "caution": "The crystal's structure or ground state is in some doubt; see the notes after the results.", "values": {"filled_shells": {"Pd 4d": {"electrons_per_atom": 8.9, "centre_eV": -3.45, "lower_mark_eV": -5.4, "upper_mark_eV": -1.7}, "Se 4p": {"electrons_per_atom": 4.2, "centre_eV": -3.44, "lower_mark_eV": -5.8, "upper_mark_eV": -0.8}}, "states_at_the_fermi_level_per_eV_per_atom": 0.36, "mean_states_per_eV_per_atom_in_ranges_from_the_fermi_level": {"−1.5 to 0 eV": 0.57, "−0.3 to 0 eV": 0.41, "0 to 0.3 eV": 0.33, "0 to 1.5 eV": 0.52}, "shares_at_the_fermi_level_percent": {"Se 4p": 65, "Pd 4d": 28, "the rest": 7}, "states_at_the_fermi_level_per_eV_per_atom_of_its_element": {"Pd 4d": 0.23, "Se 4p": 0.41}}, "structure": {"cell": {"a": 3.749, "c": 33.604}, "sites": [["Pd", "3a", 0, 0, 0], ["Pd", "6c", 0, 0, 0.1437], ["Se", "6c", 0, 0, 0.295], ["Se", "6c", 0, 0, 0.4432]], "relaxed_in": "r²SCAN+rVV10", "starting_structure": "a guess, made by putting other elements into a known structure and scaling its cell"}, "ground_state": {"method": "r²SCAN+rVV10", "program": "our DFT code", "energy_above_hull_meV_per_atom": 67, "magnetic_order": "none"}, "notes_on_the_results": {"notes": ["Within 1.5 eV of the Fermi level the density of states, per eV and atom and averaged over about 0.1 eV, is highest (0.86) at +1.35 eV. Within 1.5 eV of the Fermi level it is lowest (0.32) at +0.20 eV.", "The remaining notes are on the crystal's structure and ground state.", "Another structure of this formula, one built by analogy with a form of Ni₃Se₄, in space group C2/m, lies 36 meV per atom below the crystal."]}, "run_times": {"this_property": ["Our DFT code, r²SCAN+rVV10 single point with density of states (7 atoms, 11×11×11 k-mesh, 20×20×20 k-mesh for the density of states): 30 s on 16 vCPUs (AMD EPYC)."]}}